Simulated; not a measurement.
{"series": "Zr3Al (L12) with any excess held in solution", "what_changes": "the composition", "about": "These values are gathered from the members' own records, and the series may have further members that aren't given here. A pair of members is compared in the methods that have both. The methods disagree on it if two put it in opposite orders, each by more than any stated margin, and it's otherwise too close to tell if one is within that margin. Signs are counted likewise. A percentage is null where the mean size is within the margin. Agreement between methods doesn't show that they're right.", "quantities": [{"quantity": "the activation energy for carrying Al through the bulk, in the direction where it's least, in eV", "methods_and_checks": ["Plane-wave DFT, on the structures of each member's meta-GGA, which began from a learned potential's search. PBEsol and RPBE are single points. An activation energy is the slope of the net transport's Arrhenius plot at 300 °C, with dilute defects in equilibrium, and includes their formation. In a compound a tracer's can be lower. This method missed its lab check. The main method differed from the measured values of 12 energies of vacancies' formation and migration by 12% on average; 5 elements' activation energies of self-diffusion by 3% on average; 5 elements' diffusion coefficients at high temperatures by a factor of 6.9 on average (all too low); 7 tracers' activation energies in compounds by 27% on average (5 too high); and 4 tracers' diffusion coefficients in compounds by a factor of 110 on average (all too low). Those are in Al, Co, Cu, Mo, MoSi2, Ni2Si, Ni3Al, NiAl, TiAl and W, and we found no firm value for Ru, Rh or Ir. Only the compounds' tracers were outside our limits. Compounds were taken as exactly stoichiometric, though a slight excess of one element can move their energies by more than these misses."], "members": [{"member": "0.2 at.% more Zr", "note": "It leaves out the Zr antisite with a vacancy, which could be faster.", "r²SCAN": 4.37, "PBEsol": 3.83, "RPBE": 3.65}, {"member": "stoichiometric", "note": "It leaves out the Zr antisite with a vacancy, which could be faster.", "r²SCAN": 3.93, "PBEsol": 3.96, "RPBE": 3.62}, {"member": "0.2 at.% more Al", "note": "It leaves out the Zr antisite with a vacancy, which could be faster.", "r²SCAN": 2.84, "PBEsol": 2.85, "RPBE": 2.62}], "agreement": {"margin": 0.05, "all methods": {"on_each_member's_sign": {"agree": 3, "disagree": 0}, "on_each_pair's_order": {"agree": 2, "disagree": 1}}, "PBEsol against r²SCAN": {"on_each_member's_sign": {"agree": 3, "disagree": 0}, "on_each_pair's_order": {"agree": 2, "disagree": 1}, "mean_difference": -0.167, "mean_absolute_difference_as_percent_of_the_mean_size": 5.2, "mean_absolute_difference_in_changes_between_members_as_percent_of_their_mean_size": 37.3}, "RPBE against r²SCAN": {"on_each_member's_sign": {"agree": 3, "disagree": 0}, "on_each_pair's_order": {"agree": 2, "disagree": 0, "too_close_to_tell": 1}, "mean_difference": -0.417, "mean_absolute_difference_as_percent_of_the_mean_size": 11.2, "mean_absolute_difference_in_changes_between_members_as_percent_of_their_mean_size": 32.7}}}, {"quantity": "the activation energy for carrying Zr through the bulk, in the direction where it's least, in eV", "methods_and_checks": ["Plane-wave DFT, on the structures of each member's meta-GGA, which began from a learned potential's search. PBEsol and RPBE are single points. An activation energy is the slope of the net transport's Arrhenius plot at 300 °C, with dilute defects in equilibrium, and includes their formation. In a compound a tracer's can be lower. This method missed its lab check. The main method differed from the measured values of 12 energies of vacancies' formation and migration by 12% on average; 5 elements' activation energies of self-diffusion by 3% on average; 5 elements' diffusion coefficients at high temperatures by a factor of 6.9 on average (all too low); 7 tracers' activation energies in compounds by 27% on average (5 too high); and 4 tracers' diffusion coefficients in compounds by a factor of 110 on average (all too low). Those are in Al, Co, Cu, Mo, MoSi2, Ni2Si, Ni3Al, NiAl, TiAl and W, and we found no firm value for Ru, Rh or Ir. Only the compounds' tracers were outside our limits. Compounds were taken as exactly stoichiometric, though a slight excess of one element can move their energies by more than these misses."], "members": [{"member": "0.2 at.% more Zr", "note": "It leaves out the Zr antisite with a vacancy, which could be faster.", "r²SCAN": 3.42, "PBEsol": 3.41, "RPBE": 3.16}, {"member": "stoichiometric", "note": "It leaves out the Zr antisite with a vacancy, which could be faster.", "r²SCAN": 3.21, "PBEsol": 3.19, "RPBE": 2.96}, {"member": "0.2 at.% more Al", "note": "It leaves out the Zr antisite with a vacancy, which could be faster.", "r²SCAN": 2.97, "PBEsol": 2.96, "RPBE": 2.75}], "agreement": {"margin": 0.05, "all methods": {"on_each_member's_sign": {"agree": 3, "disagree": 0}, "on_each_pair's_order": {"agree": 3, "disagree": 0}}, "PBEsol against r²SCAN": {"on_each_member's_sign": {"agree": 3, "disagree": 0}, "on_each_pair's_order": {"agree": 3, "disagree": 0}, "mean_difference": -0.0133, "mean_absolute_difference_as_percent_of_the_mean_size": 0.4, "mean_absolute_difference_in_changes_between_members_as_percent_of_their_mean_size": 2.2}, "RPBE against r²SCAN": {"on_each_member's_sign": {"agree": 3, "disagree": 0}, "on_each_pair's_order": {"agree": 3, "disagree": 0}, "mean_difference": -0.243, "mean_absolute_difference_as_percent_of_the_mean_size": 7.6, "mean_absolute_difference_in_changes_between_members_as_percent_of_their_mean_size": 8.9}}}, {"quantity": "the activation energy for carrying whole formula units through the bulk, in the direction where it's least, in eV", "methods_and_checks": ["Plane-wave DFT, on the structures of each member's meta-GGA, which began from a learned potential's search. PBEsol and RPBE are single points. An activation energy is the slope of the net transport's Arrhenius plot at 300 °C, with dilute defects in equilibrium, and includes their formation. In a compound a tracer's can be lower. This method missed its lab check. The main method differed from the measured values of 12 energies of vacancies' formation and migration by 12% on average; 5 elements' activation energies of self-diffusion by 3% on average; 5 elements' diffusion coefficients at high temperatures by a factor of 6.9 on average (all too low); 7 tracers' activation energies in compounds by 27% on average (5 too high); and 4 tracers' diffusion coefficients in compounds by a factor of 110 on average (all too low). Those are in Al, Co, Cu, Mo, MoSi2, Ni2Si, Ni3Al, NiAl, TiAl and W, and we found no firm value for Ru, Rh or Ir. Only the compounds' tracers were outside our limits. Compounds were taken as exactly stoichiometric, though a slight excess of one element can move their energies by more than these misses."], "members": [{"member": "0.2 at.% more Zr", "note": "It leaves out the Zr antisite with a vacancy, which could be faster.", "r²SCAN": 4.37, "PBEsol": 3.83, "RPBE": 3.65}, {"member": "stoichiometric", "note": "It leaves out the Zr antisite with a vacancy, which could be faster.", "r²SCAN": 3.93, "PBEsol": 3.96, "RPBE": 3.62}, {"member": "0.2 at.% more Al", "note": "It leaves out the Zr antisite with a vacancy, which could be faster.", "r²SCAN": 2.92, "PBEsol": 2.89, "RPBE": 2.69}], "agreement": {"margin": 0.05, "all methods": {"on_each_member's_sign": {"agree": 3, "disagree": 0}, "on_each_pair's_order": {"agree": 2, "disagree": 1}}, "PBEsol against r²SCAN": {"on_each_member's_sign": {"agree": 3, "disagree": 0}, "on_each_pair's_order": {"agree": 2, "disagree": 1}, "mean_difference": -0.18, "mean_absolute_difference_as_percent_of_the_mean_size": 5.3, "mean_absolute_difference_in_changes_between_members_as_percent_of_their_mean_size": 39.3}, "RPBE against r²SCAN": {"on_each_member's_sign": {"agree": 3, "disagree": 0}, "on_each_pair's_order": {"agree": 2, "disagree": 0, "too_close_to_tell": 1}, "mean_difference": -0.42, "mean_absolute_difference_as_percent_of_the_mean_size": 11.2, "mean_absolute_difference_in_changes_between_members_as_percent_of_their_mean_size": 33.8}}}]}